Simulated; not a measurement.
{"material": "Fd-3m MgAl₂O₄(111) on Pnma SrCO₃(001)", "family": "junctions of semiconductors and insulators", "design": {"substrate": "SrCO3", "film": "MgAl2O4", "fit": 1}, "method": "One abrupt interface between two stoichiometric slabs in vacuum, at 0 K, with the film strained to the substrate. Indices are on the axes of each space group's standard setting. Each crystal was relaxed beforehand in r²SCAN+rVV10 in VASP. The learned potential PET-MAD ranked its faces and endings, and with D3 chose the arrangement, and but for magnetic metals and some other magnets set the film's thinning and inner displacements and each slab's far face, which DFT holds as they are. r²SCAN+rVV10 in our DFT code (PAW, 480 eV, dipole correction) relaxed up to 6 Å on each side of the interface, and the same atoms of each slab alone, for up to three pairs of endings. The values are those of the pair with the highest work of separation less the cost of its two cuts, which is the potential's less what the bare slabs gain in DFT. Band edges are those of the unstrained bulk crystals in HSE06, plus any spin–orbit shift from r²SCAN in VASP, lined up by the atoms' potentials in each slab's middle, and followed to the interface along any field there.", "check_against_measurements": {"summary": "The valence offsets were compared with published measurements on 103 pairs, whatever face was measured, and the conduction offsets on 40, many of them derived from measured gaps. They were 0.91 and 0.93 eV off (root mean square). Half of the valence offsets were within 0.38 eV, but 19 missed by over 1 eV, and the worst by 3.9 eV. Sorted afterwards, those with a face that is said to be made neutral by a partly filled plane, or with a warning of a field, did no better than predicting no change, and those with a gap of over 6 eV were about 1.2 eV off. The work and the dipole are unchecked. About a fifth of the library was added after this comparison: most of its magnets, ordered alloys and semimetals, every crystal of over 24 atoms, and those with Pr, Nd or a noble gas.", "properties": {"valence offset": {"bar": "missed, with a mean error in a change of 0.92 eV, against a bar of 0.35 and 1.76 for predicting no change", "least_change_taken_as_resolved": "0.95 eV"}, "conduction offset": {"bar": "missed, with a mean error in a change of 0.70 eV, against a bar of 0.35 and 1.42 for predicting no change", "least_change_taken_as_resolved": "0.95 eV"}}}, "known_limit": "Our DFT code often warns that a k-mesh, which is shifted off Γ, lacks the crystal's symmetry. For 107 bulk crystals with that warning, the HSE06 gaps were within 0.1 eV of VASP's. Its effect on the slabs is untested.", "warnings": ["Nothing tests how far the two crystals would react in time, or whether this interface could be grown. Other faces, endings or oxygen contents can give very different values."], "caution": "Some of these results are doubtful; see the notes after them.", "substrate": {"formula": "SrCO3", "space_group": "Pnma", "lattice_lengths_A": [5.914, 5.107, 8.407], "face": "(001)", "cells_in_the_ending": 1, "outer_planes_before_relaxing": "SrO, O₂ at 0.8 Å, C₂ at 1.4 Å, O₂ at 2.0 Å", "on_the_relaxed_bare_face": "each element's outermost atom lies at a depth of 0.0 Å for O, 0.2 Å for Sr and 1.3 Å for C", "hse06_gap_eV": 6.4, "r2scan_rvv10_gap_without_spin_orbit_coupling_eV": 5.05, "spin_orbit_coupling_included": true, "bare_ionisation_energy_eV": 5.79, "bare_electron_affinity_eV": -0.61}, "film": {"formula": "MgAl2O4", "space_group": "Fd-3m", "lattice_lengths_A": [8.062, 8.062, 8.062], "face": "(111)", "cells_in_the_ending": 2, "outer_planes_before_relaxing": "Al, Mg₂ at 0.6 Å, O₈ at 1.3 Å, Al₆ at 2.3 Å", "on_the_relaxed_bare_face": "each element's outermost atom lies at a depth of 0.0 Å for Al, 0.3 Å for Mg and 0.5 Å for O", "note": "The lattice lengths are the unstrained crystal's, and the bare levels the strained film's.", "hse06_gap_eV": 7.27, "r2scan_rvv10_gap_without_spin_orbit_coupling_eV": 6.22, "spin_orbit_coupling_included": false, "bare_ionisation_energy_eV": 5.92, "bare_electron_affinity_eV": -1.35}, "fit": "2 cells of MgAl₂O₄(111) on 2 of SrCO₃(001), with [1-10] along [100], in 60.4 Å² and 212 atoms; the film is strained by +3.8% and +3.5% in the plane and −1.5% along its normal", "values": {"valence_offset_eV": 0.84, "conduction_offset_eV": 1.71, "work_of_separation_J_per_m2": 2.07, "shortest_distance_across_A": 1.8, "interface_dipole_eV": 0.97, "alignment": "staggered (type II), with the lower conduction edge in SrCO₃ and the higher valence edge in MgAl₂O₄"}, "standard_errors": {}, "definitions": {"valence_offset_eV": "The film's valence edge less the substrate's.", "conduction_offset_eV": "The film's conduction edge less the substrate's.", "work_of_separation_J_per_m2": "The energy to part the interface into two relaxed slabs, with the film still strained.", "shortest_distance_across_A": "The shortest distance between an atom of the substrate and one of the film.", "interface_dipole_eV": "How far joining raises the film's levels against the substrate's, from where a common vacuum level puts them."}, "search": ["the learned potential PET-MAD, with D3's dispersion, relaxed 32 placings, and has a work of separation of 2.17 J/m² for this one", "SrCO₃ ends, before relaxing and in one cell of its face, in SrO, O₂ at 0.8 Å, C₂ at 1.4 Å, O₂ at 2.0 Å", "MgAl₂O₄(111) is made neutral by a partly filled outer plane, and ends, before relaxing and in 2 cells of its face, in Al, Mg₂ at 0.6 Å, O₈ at 1.3 Å, Al₆ at 2.3 Å"], "other_endings": [], "bonding": "shortest distance across 1.80 Å (Al–O, the film's atom first); contacts within 1.17 times their covalent radii and 0.7 Å of both atoms' shortest: Al–O 1.7 per nm² at 1.80 Å, Mg–O 5.0 per nm² at 1.94–2.40 Å, O–Sr 6.6 per nm² at 2.35–2.57 Å", "structure": {"cell_A": [[0.0, 5.914, 0.0], [-10.215, 0.0, 0.0], [0.0, 0.0, 51.84]], "symbols": "Sr O O O C C O O O Sr Sr O O O C C O O O Sr Sr O O O C C O O O Sr Sr O O O C C O O O Sr Sr O O O C C O O O Sr Sr O O O C C O O O Sr Sr O O O C C O O O Sr Sr O O O C C O O O Sr Sr O O O C C O O O Sr Sr O O O C C O O O Sr Al Mg Mg O O O O O O O O Al Al Al Al Al Al O O O O O O O O Mg Mg Al Al Mg Mg O O O O O O O O Al Al Al Al Al Al O O O O O O O O Mg Mg Al Al Mg Mg O O O O O O O O Al Al Al Al Al Al O O O O O O O O Mg Mg Al Al Mg Mg O O O O O O O O Al Al Al Al Al Al O O O O O O O O Mg Mg Al", "substrate_atoms": 100, "positions_from_the_learned_potential_A": [[-3.83, 1.6, 6.89], [-1.28, 0.75, 6.65], [-0.15, 3.47, 7.5], [-2.4, 3.47, 7.5], [-1.28, 0.56, 7.91], [-1.28, 3.49, 8.12], [-0.17, 0.5, 8.57], [-2.39, 0.51, 8.58], [-1.28, 3.57, 9.42], [-3.83, 4.47, 9.46], [-1.28, 1.45, 10.85], [-3.83, 2.36, 10.89], [-4.95, 5.39, 11.67], [-2.71, 5.39, 11.67], [-3.83, 2.43, 12.17], [-3.83, 5.39, 12.32], [-4.95, 2.43, 12.82], [-2.71, 2.43, 12.82], [-3.83, 5.33, 13.61], [-1.28, 4.4, 13.64], [-3.83, 1.52, 15.05], [-1.28, 0.59, 15.08], [-0.16, 3.48, 15.87], [-2.4, 3.48, 15.87], [-1.28, 0.53, 16.37], [-1.28, 3.48, 16.52], [-0.16, 0.53, 17.02], [-2.4, 0.53, 17.02], [-1.28, 3.54, 17.81], [-3.83, 4.48, 17.84], [-1.28, 1.44, 19.25], [-3.83, 2.37, 19.29], [-4.95, 5.39, 20.07], [-2.71, 5.39, 20.07], [-3.83, 2.43, 20.58], [-3.83, 5.39, 20.72], [-4.95, 2.43, 21.23], [-2.71, 2.43, 21.23], [-3.82, 5.32, 22.01], [-1.26, 4.41, 22.03], [-3.8, 1.49, 23.34], [-1.47, 0.48, 23.84], [-0.02, 3.62, 24.3], [-2.24, 3.39, 24.22], [-1.46, 0.76, 25.08], [-1.16, 3.66, 24.87], [-0.48, 1.08, 25.77], [-2.69, 0.78, 25.71], [-1.28, 4.03, 26.1], [-3.86, 4.26, 26.14], [-8.94, 1.6, 6.89], [-6.39, 0.75, 6.65], [-5.26, 3.47, 7.5], [-7.51, 3.47, 7.5], [-6.38, 0.56, 7.91], [-6.39, 3.49, 8.12], [-5.27, 0.5, 8.57], [-7.49, 0.51, 8.58], [-6.39, 3.57, 9.42], [-8.94, 4.47, 9.46], [-6.38, 1.45, 10.85], [-8.94, 2.36, 10.89], [-10.06, 5.39, 11.67], [-7.82, 5.39, 11.67], [-8.94, 2.43, 12.17], [-8.94, 5.39, 12.32], [-10.06, 2.43, 12.82], [-7.82, 2.43, 12.82], [-8.94, 5.33, 13.61], [-6.38, 4.4, 13.64], [-8.94, 1.52, 15.05], [-6.38, 0.59, 15.08], [-5.27, 3.48, 15.87], [-7.5, 3.48, 15.87], [-6.38, 0.53, 16.37], [-6.38, 3.48, 16.52], [-5.27, 0.53, 17.02], [-7.5, 0.53, 17.02], [-6.38, 3.54, 17.81], [-8.94, 4.48, 17.84], [-6.38, 1.44, 19.25], [-8.94, 2.37, 19.29], [-10.06, 5.39, 20.07], [-7.82, 5.39, 20.07], [-8.94, 2.43, 20.58], [-8.94, 5.39, 20.72], [-10.06, 2.43, 21.23], [-7.82, 2.43, 21.23], [-8.94, 5.37, 22.01], [-6.39, 4.42, 22.02], [-9.03, 1.53, 23.52], [-6.18, 0.48, 23.73], [-5.11, 3.45, 24.04], [-7.3, 3.26, 24.29], [-6.54, 0.27, 24.94], [-6.12, 3.11, 24.75], [-5.66, 5.88, 25.85], [-7.76, 0.36, 25.3], [-5.92, 2.71, 25.96], [-7.98, 4.15, 26.66], [-4.31, 4.06, 45.19], [-0.81, 4.05, 44.88], [-6.15, 1.11, 44.82], [-0.05, 5.61, 44.27], [-2.72, 4.05, 44.59], [-0.04, 2.5, 44.27], [-5.08, 2.66, 44.66], [-7.86, 1.1, 44.21], [-5.06, 5.48, 44.67], [-7.72, 4.05, 44.24], [-2.6, 1.1, 44.24], [-3.39, 5.66, 43.27], [-6.22, 4.05, 43.21], [-3.38, 2.47, 43.27], [-8.65, 2.56, 43.4], [-0.84, 1.1, 43.45], [-8.65, 5.55, 43.4], [-4.35, 4.06, 42.56], [-9.48, 1.1, 42.32], [-1.94, 2.45, 42.15], [-9.2, 4.06, 42.18], [-1.94, 5.68, 42.16], [-6.93, 5.35, 42.16], [-4.21, 1.1, 42.27], [-6.93, 2.75, 42.16], [-0.87, 4.06, 41.64], [-6.09, 1.1, 41.6], [-7.77, 4.06, 40.99], [-2.59, 1.1, 40.97], [-4.34, 4.06, 40.46], [-9.44, 1.1, 40.41], [-3.38, 5.71, 39.78], [-6.24, 4.06, 39.78], [-3.39, 2.41, 39.78], [-8.49, 2.75, 39.78], [-1.13, 1.1, 39.78], [-8.49, 5.37, 39.78], [-0.93, 4.06, 39.68], [-6.04, 1.1, 39.68], [-6.89, 5.54, 38.7], [-9.44, 4.06, 38.71], [-6.89, 2.58, 38.7], [-1.78, 2.58, 38.7], [-4.34, 1.1, 38.71], [-1.78, 5.54, 38.7], [-7.74, 4.06, 37.73], [-2.63, 1.1, 37.73], [-5.29, 2.41, 37.63], [-2.43, 4.06, 37.63], [-5.28, 5.71, 37.63], [-0.18, 5.36, 37.63], [-7.54, 1.1, 37.63], [-0.18, 2.75, 37.63], [-4.34, 4.06, 37.03], [-9.44, 1.1, 37.03], [-0.93, 4.06, 36.41], [-6.04, 1.1, 36.41], [-7.74, 4.06, 35.79], [-2.63, 1.1, 35.79], [-6.79, 5.71, 35.2], [-9.64, 4.06, 35.2], [-6.79, 2.41, 35.2], [-1.68, 2.75, 35.2], [-4.53, 1.1, 35.2], [-1.68, 5.37, 35.2], [-4.34, 4.06, 35.09], [-9.44, 1.1, 35.09], [-0.08, 5.54, 34.12], [-2.63, 4.06, 34.12], [-0.08, 2.58, 34.12], [-5.19, 2.58, 34.12], [-7.74, 1.1, 34.12], [-5.19, 5.54, 34.12], [-0.93, 4.06, 33.14], [-6.04, 1.1, 33.14], [-8.69, 2.41, 33.04], [-5.84, 4.06, 33.04], [-8.69, 5.71, 33.04], [-3.58, 5.36, 33.04], [-0.73, 1.1, 33.04], [-3.58, 2.75, 33.04], [-7.74, 4.06, 32.42], [-2.63, 1.1, 32.4], [-4.35, 4.05, 31.82], [-9.43, 1.1, 31.83], [-0.9, 4.05, 31.21], [-6.06, 1.1, 31.15], [-0.01, 5.71, 30.67], [-2.8, 4.05, 30.6], [-0.01, 2.4, 30.66], [-5.06, 2.75, 30.61], [-7.96, 1.1, 30.67], [-5.06, 5.36, 30.61], [-7.72, 4.07, 30.5], [-2.66, 1.1, 30.43], [-3.52, 5.49, 29.55], [-6.1, 4.06, 29.44], [-3.53, 2.61, 29.54], [-8.56, 2.56, 29.49], [-0.81, 1.09, 29.59], [-8.56, 5.56, 29.5], [-4.29, 4.05, 28.52], [-9.45, 1.09, 28.62], [-1.88, 2.42, 28.4], [-9.34, 4.06, 28.6], [-1.88, 5.66, 28.42], [-6.94, 5.46, 28.51], [-4.12, 1.1, 28.26], [-6.96, 2.67, 28.52], [-0.9, 4.04, 27.99], [-6.1, 1.13, 27.65], [-2.51, 1.08, 27.48]], "relaxed_positions_A": [[-3.83, 1.6, 6.89], [-1.28, 0.75, 6.65], [-0.15, 3.47, 7.5], [-2.4, 3.47, 7.5], [-1.28, 0.56, 7.91], [-1.28, 3.49, 8.12], [-0.17, 0.5, 8.57], [-2.39, 0.51, 8.58], [-1.28, 3.57, 9.42], [-3.83, 4.47, 9.46], [-1.28, 1.45, 10.85], [-3.83, 2.36, 10.89], [-4.95, 5.39, 11.67], [-2.71, 5.39, 11.67], [-3.83, 2.43, 12.17], [-3.83, 5.39, 12.32], [-4.95, 2.43, 12.82], [-2.71, 2.43, 12.82], [-3.83, 5.33, 13.61], [-1.28, 4.4, 13.64], [-3.83, 1.52, 15.05], [-1.28, 0.59, 15.08], [-0.16, 3.48, 15.87], [-2.4, 3.48, 15.87], [-1.28, 0.53, 16.37], [-1.28, 3.48, 16.52], [-0.16, 0.53, 17.02], [-2.4, 0.53, 17.02], [-1.28, 3.54, 17.81], [-3.83, 4.48, 17.84], [-1.28, 1.44, 19.25], [-3.83, 2.37, 19.29], [-4.95, 5.39, 20.07], [-2.71, 5.39, 20.07], [-3.83, 2.43, 20.58], [-3.83, 5.39, 20.72], [-4.95, 2.43, 21.23], [-2.71, 2.43, 21.23], [-3.82, 5.33, 22.0], [-1.26, 4.41, 22.06], [-3.81, 1.48, 23.4], [-1.48, 0.46, 23.81], [-0.02, 3.63, 24.25], [-2.24, 3.38, 24.25], [-1.41, 0.77, 25.05], [-1.13, 3.66, 24.87], [-0.39, 1.08, 25.66], [-2.62, 0.79, 25.71], [-1.22, 4.04, 26.09], [-3.84, 4.26, 26.17], [-8.94, 1.6, 6.89], [-6.39, 0.75, 6.65], [-5.26, 3.47, 7.5], [-7.51, 3.47, 7.5], [-6.38, 0.56, 7.91], [-6.39, 3.49, 8.12], [-5.27, 0.5, 8.57], [-7.49, 0.51, 8.58], [-6.39, 3.57, 9.42], [-8.94, 4.47, 9.46], [-6.38, 1.45, 10.85], [-8.94, 2.36, 10.89], [-10.06, 5.39, 11.67], [-7.82, 5.39, 11.67], [-8.94, 2.43, 12.17], [-8.94, 5.39, 12.32], [-10.06, 2.43, 12.82], [-7.82, 2.43, 12.82], [-8.94, 5.33, 13.61], [-6.38, 4.4, 13.64], [-8.94, 1.52, 15.05], [-6.38, 0.59, 15.08], [-5.27, 3.48, 15.87], [-7.5, 3.48, 15.87], [-6.38, 0.53, 16.37], [-6.38, 3.48, 16.52], [-5.27, 0.53, 17.02], [-7.5, 0.53, 17.02], [-6.38, 3.54, 17.81], [-8.94, 4.48, 17.84], [-6.38, 1.44, 19.25], [-8.94, 2.37, 19.29], [-10.06, 5.39, 20.07], [-7.82, 5.39, 20.07], [-8.94, 2.43, 20.58], [-8.94, 5.39, 20.72], [-10.06, 2.43, 21.23], [-7.82, 2.43, 21.23], [-8.94, 5.36, 22.01], [-6.4, 4.42, 22.04], [-9.0, 1.52, 23.55], [-6.22, 0.51, 23.68], [-5.09, 3.49, 24.03], [-7.29, 3.29, 24.26], [-6.5, 0.3, 24.92], [-6.11, 3.15, 24.74], [-5.56, 5.97, 25.78], [-7.71, 0.35, 25.34], [-5.91, 2.77, 25.95], [-8.0, 4.12, 26.68], [-4.31, 4.05, 45.19], [-0.81, 4.04, 44.89], [-6.15, 1.09, 44.83], [-0.05, 5.59, 44.27], [-2.72, 4.04, 44.6], [-0.04, 2.49, 44.27], [-5.08, 2.65, 44.67], [-7.86, 1.09, 44.22], [-5.06, 5.46, 44.68], [-7.72, 4.04, 44.25], [-2.6, 1.09, 44.24], [-3.39, 5.64, 43.28], [-6.22, 4.04, 43.22], [-3.38, 2.46, 43.28], [-8.65, 2.55, 43.41], [-0.84, 1.08, 43.46], [-8.65, 5.53, 43.41], [-4.35, 4.05, 42.57], [-9.48, 1.08, 42.33], [-1.94, 2.43, 42.16], [-9.2, 4.04, 42.19], [-1.94, 5.66, 42.16], [-6.93, 5.34, 42.17], [-4.21, 1.09, 42.27], [-6.93, 2.74, 42.17], [-0.87, 4.05, 41.65], [-6.09, 1.09, 41.6], [-7.77, 4.04, 41.0], [-2.59, 1.09, 40.98], [-4.34, 4.05, 40.46], [-9.44, 1.09, 40.41], [-3.38, 5.69, 39.79], [-6.24, 4.05, 39.79], [-3.39, 2.4, 39.79], [-8.49, 2.74, 39.79], [-1.13, 1.09, 39.79], [-8.49, 5.35, 39.79], [-0.93, 4.04, 39.69], [-6.04, 1.09, 39.69], [-6.89, 5.52, 38.71], [-9.44, 4.04, 38.71], [-6.89, 2.57, 38.71], [-1.78, 2.57, 38.71], [-4.34, 1.09, 38.71], [-1.78, 5.52, 38.71], [-7.74, 4.05, 37.74], [-2.63, 1.09, 37.74], [-5.29, 2.4, 37.63], [-2.43, 4.05, 37.63], [-5.28, 5.69, 37.63], [-0.18, 5.35, 37.63], [-7.54, 1.09, 37.63], [-0.18, 2.74, 37.63], [-4.34, 4.05, 37.04], [-9.44, 1.09, 37.04], [-0.93, 4.05, 36.42], [-6.04, 1.09, 36.42], [-7.74, 4.05, 35.8], [-2.63, 1.09, 35.8], [-6.79, 5.69, 35.2], [-9.64, 4.05, 35.2], [-6.79, 2.4, 35.2], [-1.68, 2.74, 35.2], [-4.53, 1.09, 35.2], [-1.68, 5.35, 35.2], [-4.34, 4.04, 35.1], [-9.44, 1.09, 35.1], [-0.08, 5.52, 34.12], [-2.63, 4.04, 34.12], [-0.08, 2.57, 34.12], [-5.19, 2.57, 34.12], [-7.74, 1.09, 34.12], [-5.19, 5.52, 34.12], [-0.93, 4.05, 33.15], [-6.04, 1.09, 33.15], [-8.69, 2.4, 33.05], [-5.84, 4.05, 33.05], [-8.69, 5.69, 33.05], [-3.58, 5.35, 33.05], [-0.73, 1.09, 33.05], [-3.58, 2.74, 33.05], [-7.74, 4.05, 32.43], [-2.63, 1.09, 32.42], [-4.36, 4.04, 31.84], [-9.43, 1.09, 31.85], [-0.9, 4.04, 31.23], [-6.06, 1.09, 31.18], [-0.01, 5.7, 30.67], [-2.8, 4.04, 30.6], [-0.01, 2.39, 30.66], [-5.06, 2.74, 30.61], [-7.96, 1.09, 30.66], [-5.06, 5.35, 30.61], [-7.71, 4.06, 30.5], [-2.66, 1.09, 30.43], [-3.52, 5.48, 29.57], [-6.1, 4.04, 29.45], [-3.53, 2.61, 29.55], [-8.56, 2.55, 29.5], [-0.81, 1.08, 29.6], [-8.56, 5.55, 29.51], [-4.3, 4.04, 28.52], [-9.46, 1.08, 28.61], [-1.89, 2.42, 28.4], [-9.34, 4.05, 28.6], [-1.9, 5.65, 28.41], [-6.94, 5.44, 28.49], [-4.13, 1.09, 28.26], [-6.96, 2.66, 28.51], [-0.9, 4.03, 28.0], [-6.09, 1.11, 27.68], [-2.53, 1.08, 27.49]], "largest_force_eV_per_A": 0.061}, "notes_on_the_results": {"warnings": ["Alone, the slab of MgAl₂O₄ has states deep in its gap, as a face that isn't fully reconstructed does. Its bare levels, the dipole and the work may therefore be far from a real surface's, and so may the line-up where the crystals hardly bond."]}, "run_times": ["structure search with the learned potential PET-MAD and D3 (212 atoms): 603 s on 16 vCPUs (Intel Xeon).", "r²SCAN+rVV10 potentials and edges of a bulk crystal in our DFT code, 2 runs (14 to 20 atoms): 4 to 7 s each on 16 vCPUs (AMD EPYC).", "HSE06 band edges of a bulk crystal in our DFT code, 2 runs (14 to 20 atoms): 9 to 11 s each on 16 vCPUs (AMD EPYC, Intel Xeon).", "r²SCAN+rVV10 relaxation of a slab in our DFT code, 3 runs (100 to 212 atoms): 65 to 514 s each on 16 vCPUs (AMD EPYC).", "r²SCAN+rVV10 single point of a slab in our DFT code, 3 runs (100 to 212 atoms): 29 to 114 s each on 16 vCPUs (AMD EPYC)."]}